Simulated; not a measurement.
{"title": "Ordered monolayers of R–SO₃H (R = 1H,1H,2H,2H-perfluorodecyl) on bare hexagonal La₂O₃(0001)", "method": "Plane-wave PAW DFT in VASP 6.6.1, at 0 K with no vibrations. rev-vdW-DF2 relaxed the structures, and r²SCAN+rVV10, optB88-vdW and BEEF-vdW are single points on those. The three vdW-DFs use VASP's recommended PAW datasets at 500 eV, and r²SCAN+rVV10 harder ones at 600 eV. The single points have real-space projectors, a dipole correction and on a metal a finer mesh of k-points than the relaxations. Smearing is Gaussian, of 0.15 eV on a metal and otherwise 0.03, and energies are extrapolated to none. At each density, rigid molecules with extended chains were packed from random starts, the learned potential PET-MAD-S with D3 relaxed and varied the best of those, and DFT relaxed the lowest few. The free molecule is the lowest of up to four conformers, with its chain extended. A second search on the potential began from the lowest arrangements of the heads and their protons that it had found with ethyl tails.", "known_errors": "This kind of calculation missed our marks against measured monolayers, each of which was compared at its measured density, or else at the one with the lowest energy per molecule. For 33 layers the change of work function was off by 0.5 to 0.6 eV (69 to 87%, by the functional), mostly too negative, which is about as poor as guessing one value. Only 8 of those were measured from a clean face, and there rev-vdW-DF2 was off by 0.4 eV (56%). The tilts of 22 were off by 23° (109%), mostly too large. The thicknesses of 13 were off by 18%, and the densities of 18 by 19%, both mostly too small. The energies are unchecked. A second, harder search of 55 random layers found a packing over 0.1 eV lower for 3 of them, by up to 0.3 eV (16%). It moved their changes of work function, which depend strongly on the packing, by about 0.14 eV (12%) on average, and by up to 1.6 eV. Finer k-points moved 16 layers' energies by at most 0.02 eV (0.3% on average). The layer is a perfect crystal with at most three molecules in its cell, on a flat face. So small a cell can space the heads unevenly, which overstates a layer's crowding. A real layer has disordered chains, domains and pinholes, and may rebuild the face, as thiolates do on Cu, Ag and Au by binding adatoms. The search started from the stated form of the head, with acidic protons free to move, so another form may be lower. No barrier to forming the layer, or to its falling apart, was calculated. The energies leave out the entropy that a gas loses on binding, and any solvent, so they don't by themselves say which density forms. ", "face": {"name": "bare hexagonal La₂O₃(0001)", "made": "The slab was cut from the bulk crystal, with 2 layers of five planes, of which the lowest is held. Its back is bare and relaxed. It keeps the lattice constants of r²SCAN+rVV10, and was relaxed again in each layer's own cell."}, "molecule": {"formula": "C₁₀H₅F₁₇O₃S", "smiles": "OS(=O)(=O)CCC(F)(F)C(F)(F)C(F)(F)C(F)(F)C(F)(F)C(F)(F)C(F)(F)C(F)(F)F", "R": "1H,1H,2H,2H-perfluorodecyl"}, "equation": "R–SO₃H → RSO₃* + H*", "notation": "* marks what is on the face, and a negative energy is downhill from the clean face and the gas. The H* is on one of the face's anions. A tilt is from the face's normal, and the thickness runs from the clean face's highest atom to each molecule's highest, both other than H, and is averaged over the cell's molecules. The change of work function is that of the vacuum level over the face, against that under the slab. It leaves out band bending.", "layers": [{"molecules_per_nm²": 3.74, "area_per_molecule_Å²": 26.7, "molecules_in_the_cell": 2, "k_points": "2×3", "energy_of_the_equation_per_molecule_eV": {"rev-vdW-DF2": -3.23, "r²SCAN+rVV10": -3.72, "optB88-vdW": -3.89, "BEEF-vdW": -3.13}, "energy_per_area_in_rev-vdW-DF2_eV_per_nm²": -12.1, "change_of_work_function_eV": {"rev-vdW-DF2": 1.12, "r²SCAN+rVV10": 1.22, "optB88-vdW": 1.14, "BEEF-vdW": 1.28}, "tilt_of_each_tail_degrees": [23, 24], "thickness_Å": 15.5, "gauche_bonds_within_the_cell's_tails": 0, "each_molecule's_bonds_to_the_face_Å": ["O–La 2.68, O–La 2.72, O–La 2.78, O–La 3.08, O–La 3.14, O–La 3.18", "O–La 2.70, O–La 2.75"], "packings_relaxed_with_the_potential": 479, "DFT's_other_packings_above_it_eV_per_molecule": [0.07, 0.08, 0.13], "notes_on_the_results": {"doubts": ["One of the face's O has moved by 1.1 Å under the layer, and the values include that change of the face."]}}, {"molecules_per_nm²": 2.99, "area_per_molecule_Å²": 33.4, "molecules_in_the_cell": 2, "k_points": "2×3", "energy_of_the_equation_per_molecule_eV": {"rev-vdW-DF2": -3.21, "r²SCAN+rVV10": -3.67, "optB88-vdW": -3.81, "BEEF-vdW": -3.11}, "energy_per_area_in_rev-vdW-DF2_eV_per_nm²": -9.6, "change_of_work_function_eV": {"rev-vdW-DF2": -0.46, "r²SCAN+rVV10": -0.41, "optB88-vdW": -0.47, "BEEF-vdW": -0.34}, "tilt_of_each_tail_degrees": [42, 39], "thickness_Å": 13.2, "gauche_bonds_within_the_cell's_tails": 1, "each_molecule's_bonds_to_the_face_Å": ["O–La 2.58, O–La 2.76, O–La 2.83", "O–La 2.63, O–La 2.65, O–La 2.74"], "packings_relaxed_with_the_potential": 442, "DFT's_other_packings_above_it_eV_per_molecule": [0.03, 0.07, 0.09], "notes_on_the_results": {"doubts": ["One of the face's O has moved by 0.9 Å under the layer, and the values include that change of the face."]}}, {"molecules_per_nm²": 2.49, "area_per_molecule_Å²": 40.1, "molecules_in_the_cell": 1, "k_points": "3×3", "energy_of_the_equation_per_molecule_eV": {"rev-vdW-DF2": -3.23, "r²SCAN+rVV10": -3.67, "optB88-vdW": -3.79, "BEEF-vdW": -3.18}, "energy_per_area_in_rev-vdW-DF2_eV_per_nm²": -8.1, "change_of_work_function_eV": {"rev-vdW-DF2": -0.35, "r²SCAN+rVV10": -0.32, "optB88-vdW": -0.35, "BEEF-vdW": -0.24}, "tilt_of_each_tail_degrees": [51], "thickness_Å": 12.0, "gauche_bonds_within_the_cell's_tails": 0, "each_molecule's_bonds_to_the_face_Å": ["O–La 2.72, O–La 2.82, O–La 2.82, O–La 3.03, O–La 3.21, O–La 3.22"], "packings_relaxed_with_the_potential": 193, "DFT's_other_packings_above_it_eV_per_molecule": [0.0, 0.0], "notes_on_the_results": {"doubts": ["One of the face's O has moved by 1.1 Å under the layer, and the values include that change of the face."]}}], "between_the_densities": {"molecules_per_nm²_with_the_lowest_energy_per_molecule": {"rev-vdW-DF2": 3.74, "r²SCAN+rVV10": 3.74, "optB88-vdW": 3.74, "BEEF-vdW": 2.49}, "one_density_is_within_0.05_eV_of_the_lowest_in_every_method": true, "energy_of_each_added_molecule_eV": {"from 2.49 to 2.99 per nm²": {"rev-vdW-DF2": -3.1, "r²SCAN+rVV10": -3.7, "optB88-vdW": -3.9, "BEEF-vdW": -2.8}, "from 2.99 to 3.74 per nm²": {"rev-vdW-DF2": -3.3, "r²SCAN+rVV10": -3.9, "optB88-vdW": -4.2, "BEEF-vdW": -3.2}}, "note": "An added molecule's energy is a small difference between two layers, which magnifies their errors several times."}, "structure_of_one_layer": {"molecules_per_nm²": 2.99, "cell_Å": [[-9.822, 3.402, 0.0], [0.0, -6.805, 0.0], [0.0, 0.0, 48.0]], "atoms_Å": ["O -3.93 -2.27 1.00 held", "La -5.89 -1.14 1.60 held", "O -3.93 0.00 3.11 held", "La -3.93 -2.27 4.59 held", "O -5.90 -1.14 5.24 held", "O -3.96 -2.19 7.10", "La -5.88 -1.06 7.76", "O 0.40 -0.19 9.25", "La -3.90 -2.34 10.86", "O -5.86 -1.26 10.45", "O -5.89 1.13 1.00 held", "La -7.86 2.27 1.60 held", "O -5.90 -3.40 3.11 held", "La -5.90 1.13 4.59 held", "O -7.86 2.27 5.24 held", "O -5.90 1.08 6.95", "La -7.83 2.24 7.67", "O -2.49 -3.66 9.37", "La -5.88 1.05 10.67", "O -7.82 2.25 11.80", "O -0.00 -2.27 1.00 held", "La -1.97 -1.14 1.60 held", "O -0.00 0.00 3.11 held", "La -0.00 -2.27 4.59 held", "O -1.97 -1.14 5.24 held", "O -0.09 -2.33 7.12", "La -2.00 -1.14 7.77", "O -5.96 -3.80 9.31", "La 0.08 -2.25 10.63", "O -1.96 -1.19 10.37", "O -1.97 -5.67 1.00 held", "La -3.93 -4.54 1.60 held", "O -1.97 -3.40 3.11 held", "La -1.97 -5.67 4.59 held", "O -3.93 -4.54 5.24 held", "O -1.90 -5.71 7.11", "La -3.98 -4.54 7.69", "O -7.81 0.35 9.25", "La -2.02 -5.67 10.62", "O -3.90 -4.62 11.85", "O -7.86 -2.27 1.00 held", "La -0.00 -4.54 1.60 held", "O -7.86 0.00 3.11 held", "La -7.86 -2.27 4.59 held", "O -0.00 -4.54 5.24 held", "O -7.83 -2.19 7.11", "La 0.02 -4.57 7.73", "O -3.99 0.39 9.24", "La -7.88 -2.34 10.64", "O -0.02 -4.52 10.55", "O -7.71 -1.31 12.99", "S -6.34 -1.22 13.54", "O -5.72 0.09 13.25", "O -5.51 -2.38 13.19", "C -6.54 -1.27 15.32", "C -7.46 -0.14 15.77", "C -7.55 -0.07 17.28", "F -8.02 -1.26 17.81", "F -6.30 0.15 17.83", "C -8.51 1.06 17.77", "F -8.04 2.26 17.29", "F -9.73 0.82 17.19", "C -8.75 1.19 19.31", "F -9.54 0.16 19.72", "F -7.56 1.11 19.97", "C -9.44 2.55 19.71", "F -10.44 2.82 18.81", "F -8.51 3.54 19.64", "C -10.06 2.54 21.15", "F -9.22 1.90 22.00", "F -11.25 1.87 21.10", "C -10.34 3.99 21.70", "F -9.15 4.55 22.09", "F -10.87 4.74 20.70", "C -11.33 4.02 22.92", "F -11.12 2.93 23.71", "F -12.60 3.99 22.44", "C -11.19 5.29 23.82", "F -10.06 5.24 24.55", "F -11.19 6.41 23.07", "F -12.25 5.33 24.67", "H -6.96 -2.26 15.56", "H -5.54 -1.20 15.76", "H -7.07 0.83 15.41", "H -8.47 -0.28 15.36", "O -0.69 -2.18 13.17", "S -1.47 -0.95 13.42", "O -2.90 -1.09 13.09", "O -0.84 0.23 12.80", "C -1.39 -0.72 15.21", "C -2.53 0.09 15.82", "C -2.40 1.59 15.67", "F -1.14 2.03 16.05", "F -2.55 1.97 14.35", "C -3.47 2.44 16.44", "F -3.39 3.74 16.00", "F -4.70 1.95 16.08", "C -3.36 2.48 18.00", "F -3.63 1.22 18.48", "F -2.09 2.81 18.34", "C -4.34 3.50 18.69", "F -5.58 3.37 18.15", "F -3.88 4.77 18.45", "C -4.45 3.31 20.25", "F -3.19 3.17 20.75", "F -5.15 2.16 20.50", "C -5.15 4.51 20.98", "F -4.28 5.56 21.05", "F -6.24 4.89 20.26", "C -5.61 4.15 22.43", "F -4.60 3.51 23.09", "F -6.69 3.32 22.36", "C -6.02 5.40 23.30", "F -4.93 6.07 23.71", "F -6.82 6.23 22.59", "F -6.70 4.97 24.38", "H -1.42 -1.73 15.61", "H -0.40 -0.28 15.42", "H -3.49 -0.21 15.37", "H -2.58 -0.14 16.90", "H -4.04 -4.71 12.81", "H -7.88 2.24 12.78"]}, "run_times": ["rev-vdW-DF2 relaxation of a molecule in VASP, with the learned potential PET-MAD-S choosing the steps, 3 runs (36 atoms): 554 to 1,291 s each on 32 vCPUs (AMD EPYC).", "single points of a molecule in VASP, in rev-vdW-DF2, optB88-vdW, BEEF-vdW (36 atoms): 1,272 s on 32 vCPUs (AMD EPYC).", "single points of a molecule in VASP, in r²SCAN+rVV10 (36 atoms): 409 s on 32 vCPUs (Intel Xeon).", "search over packings with the learned potential PET-MAD-S and D3, 14 runs (64 to 122 atoms): 468 to 1,546 s each on 32 vCPUs (AMD EPYC, Intel Xeon).", "rev-vdW-DF2 relaxation in VASP, with the learned potential PET-MAD-S choosing the steps, 11 runs (66 to 122 atoms): 2,307 to 8,025 s each on 32 vCPUs (AMD EPYC, Intel Xeon).", "rev-vdW-DF2 relaxation in VASP, with the learned potential PET-MAD-S choosing the steps, 6 runs (30 to 50 atoms): 948 to 3,884 s each on 16 vCPUs (AMD EPYC, Intel Xeon).", "single points in VASP, in rev-vdW-DF2, optB88-vdW, BEEF-vdW, 3 runs (66 to 122 atoms): 1,177 to 2,742 s each on 32 vCPUs (AMD EPYC).", "single points in VASP, in r²SCAN+rVV10, 6 runs (30 to 122 atoms): 832 to 4,782 s each on 32 vCPUs (AMD EPYC, Intel Xeon).", "single points in VASP, in rev-vdW-DF2, with spin, 3 runs (66 to 122 atoms): 1,434 to 2,016 s each on 32 vCPUs (AMD EPYC).", "single points in VASP, in rev-vdW-DF2, optB88-vdW, BEEF-vdW, 3 runs (30 to 50 atoms): 1,769 to 3,701 s each on 16 vCPUs (AMD EPYC, Intel Xeon).", "search over packings with the learned potential PET-MAD-S and D3, 7 runs (42 to 66 atoms): 186 to 382 s each on 16 vCPUs (AMD EPYC)."]}